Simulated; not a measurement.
{"formula": "Ra2TeSe2", "space_group": "I4/mmm", "property": "electric field gradients and quadrupole couplings", "method": {"name": "r²SCAN+rVV10", "program": "dft", "known_error": "In our tests on 74 crystals, 83 quadrupole couplings of various elements lay typically 10% from the measured ones, and within 25% four times in five, though small ones can be far off."}, "notes": ["The gradients are for atoms at rest. Vzz is the tensor's principal value of largest size.", "Spin–orbit coupling is left out, which can move the gradients at and beside Te. In our tests it moved some heavy elements' by next to nothing, and Bi's in Bi₂Se₃ by over half.", "We haven't compared a gradient at Ra with measurement, so the known error doesn't cover it.", "The remaining notes are on the crystal's structure and ground state.", "Nearly all the compounds of Ra from which the hull is built are copies of like elements' compounds, so a missing competing phase is likelier than usual.", "The gap in r²SCAN+rVV10 is typically 20 to 30% too narrow, by our tests.", "With spin–orbit coupling a gap in r²SCAN+rVV10 is usually too narrow, so it needn't be nearer the real one than the gap without."], "values": {"sites": {"Ra": {"Vzz_1e21_V_per_m2": 18.3, "asymmetry": 0.0, "Vzz_axis": "along c (towards a neighbouring Se)"}, "Te": {"Vzz_1e21_V_per_m2": 97.7, "asymmetry": 0.0}, "Se": {"Vzz_1e21_V_per_m2": 24.4, "asymmetry": 0.0}}}, "structure": {"cell": {"a": 4.655, "c": 16.801}, "sites": [["Ra", "4e", 0, 0, 0.3683], ["Te", "2a", 0, 0, 0], ["Se", "4e", 0, 0, 0.1701]], "relaxed_in": "r²SCAN+rVV10", "starting_structure": "a guess, made by putting other elements into another crystal's structure, with its cell estimated from like compounds, by learned potentials and a fit to DFT's volumes"}, "ground_state": {"method": "r²SCAN+rVV10", "program": "dft", "energy_above_hull_meV_per_atom": 3, "magnetic_order": "none"}, "run_times": {"this_property": ["r²SCAN+rVV10 single point with electric field gradients (5 atoms, 243 k-points): 23 s on 4 vCPUs (Intel Xeon)."]}}